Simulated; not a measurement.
{"formula": "Rb3K2AtO6", "space_group": "C2/m", "property": "effective masses", "method": {"name": "r²SCAN without spin–orbit coupling or phonons, as the bare bands' conductivity masses, averaged over each edge's carriers at 300 K", "program": "The DFT code and BoltzTraP2 26.3.1"}, "notes": ["A carrier's mass is the harmonic mean over directions.", "The distance to the next band is the least at one k-point, among the states within 0.1 eV of the edge.", "Spin–orbit coupling on its heavy atoms can change the masses markedly.", "Coordinates of k are in the reciprocal axes of the conventional cell.", "The remaining notes are on the crystal's structure and ground state.", "Nearly all the compounds of At from which the hull is built are copies of like elements' compounds, so a missing competing phase is likelier than usual.", "Spin–orbit coupling, left out unless a result names it, is strong in At. In our r²SCAN tests it raised four astatides' formation energies by 0.2 eV per At atom, lowered KAtF₄'s by as much, and narrowed the astatides' gaps by up to 0.9 eV.", "The gap in r²SCAN is typically 20 to 30% too narrow, by our tests."], "caution": "Some of these results are doubtful; see the notes after them.", "values": {"electron_mass_mₑ": 0.76, "electron_masses_by_direction_mₑ": {"at 9° from the normal to the ab plane": 0.68, "at 9° from a": 0.78, "along b": 0.83}, "electron_density_of_states_mass_mₑ": 0.72, "effective_density_of_conduction_states_at_300_K_per_cm3": 1.5e+19, "conduction_bottom_at": "Γ", "distance_to_the_next_conduction_band_eV": 3.45, "hole_mass_mₑ": 9.8, "hole_masses_by_direction_mₑ": {"at 5° from [101]": 5.4, "at 4° from [10−1]": 11, "along b": 36}, "hole_density_of_states_mass_mₑ": 22, "effective_density_of_valence_states_at_300_K_per_cm3": 2.6e+21, "valence_top_at": "zone-boundary point k = (0, 1, 0.5)", "distance_to_the_next_valence_band_eV": 0.0}, "structure": {"cell": {"a": 6.594, "b": 11.249, "c": 6.581, "beta": 109.46}, "sites": [["Rb", "2a", 0, 0, 0], ["Rb", "4g", 0, 0.3239, 0], ["K", "4h", 0, 0.1652, 0.5], ["At", "2d", 0, 0.5, 0.5], ["O", "4i", 0.315, 0, 0.6914], ["O", "8j", 0.1892, 0.3725, 0.687]], "relaxed_in": "r²SCAN", "starting_structure": "a guess, made by putting other elements into another crystal's structure, with its cell estimated from like compounds, by learned potentials and a fit to DFT's volumes"}, "ground_state": {"method": "r²SCAN", "program": "dft", "energy_above_hull_meV_per_atom": 0, "magnetic_order": "none"}, "notes_on_the_results": {"notes": ["The gap of these bands, 1.52 eV, is well under HSE06's with spin–orbit coupling, 2.64, so their edges may be other states than the real ones, or have other shapes."], "on_the_method": {"known_error": "We have no test on bands as narrow as its holes', whose masses depend strongly on the functional, and whose real carriers often hop as small polarons."}}, "run_times": {"this_property": ["r²SCAN single point with band energies, 5 runs (12 atoms, 36 k-points): from 8 s (bands at 77 k-points) to 28 s (bands at 320 k-points) on 16 vCPUs (Intel Xeon), summing to 94 s.", "r²SCAN single point with band energies (12 atoms, 36 k-points, bands at 1 k-point): 5 s on 4 vCPUs (AMD EPYC).", "BoltzTraP2, band interpolation and Boltzmann transport (12 atoms, 5 bands, 577 irreducible k-points): 7 s on 4 vCPUs (Intel Xeon).", "Together these used 26 vCPU-minutes."]}}